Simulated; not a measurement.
{"material": "P6₃/mmc Hf(0001) on P6₃/mmc MoSe₂(0001)", "family": "metals on semiconductors and insulators", "design": {"substrate": "MoSe2", "film": "Hf", "fit": 1}, "method": "One abrupt interface between two stoichiometric slabs in vacuum, at 0 K, with the film strained to the substrate. Indices are on the axes of each space group's standard setting. Each crystal was relaxed beforehand in r²SCAN+rVV10 in VASP. The learned potential PET-MAD ranked its faces and endings, and with D3 chose the arrangement, and but for magnetic metals and some other magnets set the film's thinning and inner displacements and each slab's far face, which DFT holds as they are. r²SCAN+rVV10 in our DFT code (PAW, 480 eV, dipole correction) relaxed up to 6 Å on each side of the interface, and the same atoms of each slab alone, for up to three pairs of endings. The values are those of the pair with the highest work of separation less the cost of its two cuts, which is the potential's less what the bare slabs gain in DFT. Band edges are those of the unstrained bulk crystals in HSE06, plus any spin–orbit shift from r²SCAN in VASP, lined up by the atoms' potentials in each slab's middle, and followed to the interface along any field there.", "check_against_measurements": {"summary": "The barriers were compared with published measurements on 249 pairs, whatever face was measured and with a pair's two barriers related by its measured gap, and were 0.45 eV off for electrons and 0.53 for holes (root mean square), with the largest misses on wide gaps. Their differences between two substrates under one metal beat predicting none, though for electrons only narrowly without the gaps of over 5 eV, but those between two metals on one substrate didn't: they were 0.44 eV off against 0.38, though 70% of those measured at 0.2 eV or more had the right sign. The works were compared with those of 62 pairs, mostly from liquid drops on ceramics or glass and then raised by 28% (the median by which the solid metals' calculated surface energies exceed their liquids' measured surface tensions), and were 0.76 J/m² too high on average, most of all on nitrides, SiC and diamond, and their differences were worse than predicting none (1.04 against 0.54 J/m²). The dipole is unchecked. Where two metals' barriers were calculated to differ by 0.65 eV or more, the measured difference was typically a third of that, so a ranking of metals is the calculation's, and may not hold in real contacts. The 25 electron barriers that were calculated at 0.6 eV or less, with 1.5 eV or more for holes, were 0.5 eV too low on average. About a fifth of the library was added after this comparison: most of its magnets, ordered alloys and semimetals, every crystal of over 24 atoms, and those with Pr, Nd or a noble gas. Eleven electron barriers with those metals, seven of them Cr's, were then 0.77 eV off, or 0.43 without Cr on BN, which was 2.2 eV too low. Three more were stopped unfinished.", "properties": {"electron barrier": {"bar": "missed, with an error in a change of substrate of 0.63 eV, against a bar of 0.40 and 1.31 for predicting no change", "least_change_taken_as_resolved": "0.65 eV"}, "hole barrier": {"bar": "missed, with an error in a change of substrate of 0.80 eV, against a bar of 0.40 and 1.71 for predicting no change", "least_change_taken_as_resolved": "0.8 eV"}}, "failed": {"a barrier's change between two metals on one substrate": "an error of 0.44 eV, against a bar of 0.40 and 0.38 for predicting no change", "work of separation": "an error in a change of 1.04 J/m², against a bar of 0.45 and 0.54 for predicting no change"}}, "known_limit": "Against measurements of liquid metals on crystals with a gap, this method's works of separation did worse than predicting no change. They are those of ideal, clean faces, and can be many times the measured ones, above all on diamond, SiC and nitrides.", "warnings": ["Nothing tests how far the two crystals would react in time, or whether this interface could be grown. Other faces, endings or oxygen contents can give very different values."], "substrate": {"formula": "MoSe2", "space_group": "P6_3/mmc", "lattice_lengths_A": [3.31, 3.31, 13.126], "face": "(0001)", "cells_in_the_ending": 1, "outer_planes_before_relaxing": "Se, Mo at 1.7 Å", "on_the_relaxed_bare_face": "each element's outermost atom lies at a depth of 0.0 Å for Se and 1.7 Å for Mo", "hse06_gap_eV": 1.4, "r2scan_rvv10_gap_without_spin_orbit_coupling_eV": 1.0, "spin_orbit_coupling_included": true, "bare_ionisation_energy_eV": 5.4, "bare_electron_affinity_eV": 4.0}, "film": {"formula": "Hf", "space_group": "P6_3/mmc", "lattice_lengths_A": [3.183, 3.183, 5.022], "face": "(0001)", "cells_in_the_ending": 1, "outer_planes_before_relaxing": "Hf, Hf at 2.5 Å", "note": "The lattice lengths are the unstrained crystal's, and the bare levels the strained film's.", "bare_work_function_eV": 4.45}, "fit": "1 cell of Hf(0001) on 1 of MoSe₂(0001), with [1-210] along [11-20], in 9.5 Å² and 17 atoms; the film is strained by +4.0% and +4.0% in the plane and −1.5% along its normal", "values": {"electron_barrier_eV": 0.56, "hole_barrier_eV": 0.84, "work_of_separation_J_per_m2": 2.26, "shortest_distance_across_A": 2.68, "interface_dipole_eV": -0.1}, "standard_errors": {}, "definitions": {"electron_barrier_eV": "The substrate's conduction edge less the Fermi level.", "hole_barrier_eV": "The Fermi level less the substrate's valence edge.", "work_of_separation_J_per_m2": "The energy to part the interface into two relaxed slabs, with the film still strained.", "shortest_distance_across_A": "The shortest distance between an atom of the substrate and one of the film.", "interface_dipole_eV": "How far joining raises the film's levels against the substrate's, from where a common vacuum level puts them."}, "search": ["the learned potential PET-MAD, with D3's dispersion, relaxed 32 placings, and has a work of separation of 2.63 J/m² for this one", "MoSe₂ ends, before relaxing and in one cell of its face, in Se, Mo at 1.7 Å", "Hf ends, before relaxing and in one cell of its face, in Hf, Hf at 2.5 Å"], "other_endings": [], "bonding": "shortest distance across 2.68 Å (Hf–Se, the film's atom first); contacts within 1.17 times their covalent radii and 0.7 Å of both atoms' shortest: Hf–Se 31.6 per nm² at 2.68 Å", "structure": {"cell_A": [[3.31, 0.0, 0.0], [-1.655, 2.867, 0.0], [0.0, 0.0, 48.0]], "symbols": "Se Mo Se Se Mo Se Se Mo Se Se Mo Se Hf Hf Hf Hf Hf", "substrate_atoms": 12, "positions_from_the_learned_potential_A": [[1.66, 0.96, 6.65], [0.0, 1.91, 8.31], [1.66, 0.95, 9.96], [0.0, 1.91, 13.24], [1.66, 0.96, 14.9], [0.0, 1.91, 16.56], [1.66, 0.96, 19.8], [0.0, 1.91, 21.46], [1.66, 0.96, 23.12], [-0.01, 1.91, 26.23], [1.65, 0.96, 27.86], [0.0, 1.92, 29.67], [1.66, 0.96, 41.35], [0.01, 0.01, 38.98], [1.66, 0.96, 36.45], [0.0, 0.01, 33.94], [1.66, 0.97, 31.53]], "relaxed_positions_A": [[1.66, 0.96, 6.65], [0.0, 1.91, 8.31], [1.66, 0.95, 9.96], [0.0, 1.91, 13.24], [1.66, 0.96, 14.9], [0.0, 1.91, 16.56], [1.66, 0.96, 19.8], [0.0, 1.91, 21.46], [1.66, 0.96, 23.12], [0.0, 1.91, 26.28], [1.66, 0.96, 27.91], [-0.0, 1.92, 29.72], [1.64, 0.97, 41.34], [-0.01, 0.01, 38.98], [1.65, 0.97, 36.45], [-0.0, 0.01, 33.99], [1.66, 0.96, 31.6]], "largest_force_eV_per_A": 0.022}, "run_times": ["structure search with the learned potential PET-MAD and D3 (17 atoms): 64 s on 16 vCPUs (AMD EPYC).", "r²SCAN+rVV10 potentials and edges of a bulk crystal in our DFT code (6 atoms): 5 s on 16 vCPUs (AMD EPYC).", "HSE06 band edges of a bulk crystal in our DFT code (6 atoms): 9 s on 16 vCPUs (AMD EPYC).", "r²SCAN+rVV10 relaxation of a slab in our DFT code, 3 runs (5 to 17 atoms): 20 to 53 s each on 16 vCPUs (AMD EPYC).", "r²SCAN+rVV10 single point of a slab in our DFT code, 3 runs (5 to 17 atoms): 8 to 67 s each on 16 vCPUs (AMD EPYC, Intel Xeon)."]}